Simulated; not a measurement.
{"series": "Adsorption of compounds of Al on bare bixbyite In₂O₃(111), beyond DFT", "what_changes": "the ligands", "about": "These values are gathered from the members' own records, and the series may have further members that aren't given here. A pair of members is compared in the methods that have both. The methods disagree on it if two put it in opposite orders, each by more than any stated margin, and it's otherwise too close to tell if one is within that margin. Signs are counted likewise. A percentage is null where the mean size is within the margin. Agreement between methods doesn't show that they're right.", "quantities": [{"quantity": "adsorption energy, in eV", "methods_and_checks": ["Plane-wave PAW DFT, with one adsorbate in a periodic slab's cell. A learned potential proposed the poses, r²SCAN+rVV10 relaxed the best, and the other functionals took its lowest structure, which they relaxed again on metals and left as it was elsewhere, so another form may be lower in them. Each value is for the lowest structure found in which the adsorbate stays whole, counted from the clean slab and the free adsorbate, and is negative for binding. A member that reacted in every start, or in effect in its lowest structure, is missing. Reactions weren't searched for and no barrier was calculated, so a member with no remark on a lower product may be only metastable too. Members can also differ in their cell, as each one's coverage shows, and unlike surfaces in their slab's thickness and in how fully they're ended. The methods beyond DFT are single points on r²SCAN+rVV10's structures. The RPA takes the whole slab and PBEsol's orbitals, and rSE adds renormalised single excitations. A CCSD(T)-corrected value is RPA+rSE's on the slab, or failing that r²SCAN+rVV10's, plus CCSD(T)'s difference from it on a capped cluster."], "members": [{"member": "AlCl3", "note": "0.6 per nm²; Al bonded to the surface's O at 1.76 Å; counted from the monomer, though its vapour can be largely dimers; in r²SCAN+rVV10 its class is unchecked against measurements; in RPA+rSE its class is unchecked against measurements", "RPA+rSE": -3.08, "RPA": -3.04, "r²SCAN+rVV10": -3.35, "rev-vdW-DF2": -2.88, "RPBE-D3": -2.74, "HSE06-D3": -3.51, "ωB97M-V": -3.45}, {"member": "AlMe2Cl", "note": "0.6 per nm²; Al bonded to the surface's O at 1.80 Å; counted from the monomer, though its vapour can be largely dimers; in r²SCAN+rVV10 its class is unchecked against measurements; its own record has a doubt; in RPA+rSE its class is unchecked against measurements", "RPA+rSE": -2.85, "RPA": -2.77, "r²SCAN+rVV10": -3.1, "rev-vdW-DF2": -2.68, "RPBE-D3": -2.5, "HSE06-D3": -3.19, "ωB97M-V": -3.18}, {"member": "AlMe3", "note": "0.6 per nm²; Al bonded to the surface's O at 1.79 Å; counted from the monomer, though its vapour can be largely dimers; the search also met a lower product of a reaction, at -4.35 eV in r²SCAN+rVV10; that product may have a partly filled band, so its energy may depend more than usual on the coverage; in r²SCAN+rVV10 its class is unchecked against measurements; its own record has a doubt; in RPA+rSE its class is unchecked against measurements", "RPA+rSE": -2.2, "RPA": -2.13, "r²SCAN+rVV10": -2.45, "rev-vdW-DF2": -2.03, "RPBE-D3": -1.88, "HSE06-D3": -2.53, "ωB97M-V": -2.5}], "agreement": {"margin": 0.05, "all methods": {"on_each_member's_sign": {"agree": 3, "disagree": 0}, "on_each_pair's_order": {"agree": 3, "disagree": 0}}, "RPA against RPA+rSE": {"on_each_member's_sign": {"agree": 3, "disagree": 0}, "on_each_pair's_order": {"agree": 3, "disagree": 0}, "mean_difference": 0.0633, "mean_absolute_difference_as_percent_of_the_mean_size": 2.3, "mean_absolute_difference_in_changes_between_members_as_percent_of_their_mean_size": 4.5}, "r²SCAN+rVV10 against RPA+rSE": {"on_each_member's_sign": {"agree": 3, "disagree": 0}, "on_each_pair's_order": {"agree": 3, "disagree": 0}, "mean_difference": -0.257, "mean_absolute_difference_as_percent_of_the_mean_size": 9.5, "mean_absolute_difference_in_changes_between_members_as_percent_of_their_mean_size": 2.3}, "rev-vdW-DF2 against RPA+rSE": {"on_each_member's_sign": {"agree": 3, "disagree": 0}, "on_each_pair's_order": {"agree": 3, "disagree": 0}, "mean_difference": 0.18, "mean_absolute_difference_as_percent_of_the_mean_size": 6.6, "mean_absolute_difference_in_changes_between_members_as_percent_of_their_mean_size": 3.4}, "RPBE-D3 against RPA+rSE": {"on_each_member's_sign": {"agree": 3, "disagree": 0}, "on_each_pair's_order": {"agree": 3, "disagree": 0}, "mean_difference": 0.337, "mean_absolute_difference_as_percent_of_the_mean_size": 12.4, "mean_absolute_difference_in_changes_between_members_as_percent_of_their_mean_size": 3.4}, "HSE06-D3 against RPA+rSE": {"on_each_member's_sign": {"agree": 3, "disagree": 0}, "on_each_pair's_order": {"agree": 3, "disagree": 0}, "mean_difference": -0.367, "mean_absolute_difference_as_percent_of_the_mean_size": 13.5, "mean_absolute_difference_in_changes_between_members_as_percent_of_their_mean_size": 11.4}, "ωB97M-V against RPA+rSE": {"on_each_member's_sign": {"agree": 3, "disagree": 0}, "on_each_pair's_order": {"agree": 3, "disagree": 0}, "mean_difference": -0.333, "mean_absolute_difference_as_percent_of_the_mean_size": 12.3, "mean_absolute_difference_in_changes_between_members_as_percent_of_their_mean_size": 8.0}}}]}